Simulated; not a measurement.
{"material": "Fm-3m NbN(100) on Imma MgB₇(010)", "family": "metals on semiconductors and insulators", "design": {"substrate": "MgB7", "film": "NbN", "fit": 1}, "method": "One abrupt interface between two stoichiometric slabs in vacuum, at 0 K, with the film strained to the substrate. Indices are on the axes of each space group's standard setting. Each crystal was relaxed beforehand in r²SCAN+rVV10 in VASP. The learned potential PET-MAD ranked its faces and endings, and with D3 chose the arrangement, and but for magnetic metals and some other magnets set the film's thinning and inner displacements and each slab's far face, which DFT holds as they are. r²SCAN+rVV10 in our DFT code (PAW, 480 eV, dipole correction) relaxed up to 6 Å on each side of the interface, and the same atoms of each slab alone, for up to three pairs of endings. The values are those of the pair with the highest work of separation less the cost of its two cuts, which is the potential's less what the bare slabs gain in DFT. Band edges are those of the unstrained bulk crystals in HSE06, plus any spin–orbit shift from r²SCAN in VASP, lined up by the atoms' potentials in each slab's middle, and followed to the interface along any field there.", "check_against_measurements": {"summary": "The barriers were compared with published measurements on 249 pairs, whatever face was measured and with a pair's two barriers related by its measured gap, and were 0.45 eV off for electrons and 0.53 for holes (root mean square), with the largest misses on wide gaps. Their differences between two substrates under one metal beat predicting none, though for electrons only narrowly without the gaps of over 5 eV, but those between two metals on one substrate didn't: they were 0.44 eV off against 0.38, though 70% of those measured at 0.2 eV or more had the right sign. The works were compared with those of 62 pairs, mostly from liquid drops on ceramics or glass and then raised by 28% (the median by which the solid metals' calculated surface energies exceed their liquids' measured surface tensions), and were 0.76 J/m² too high on average, most of all on nitrides, SiC and diamond, and their differences were worse than predicting none (1.04 against 0.54 J/m²). The dipole is unchecked. Where two metals' barriers were calculated to differ by 0.65 eV or more, the measured difference was typically a third of that, so a ranking of metals is the calculation's, and may not hold in real contacts. The 25 electron barriers that were calculated at 0.6 eV or less, with 1.5 eV or more for holes, were 0.5 eV too low on average. About a fifth of the library was added after this comparison: most of its magnets, ordered alloys and semimetals, every crystal of over 24 atoms, and those with Pr, Nd or a noble gas. Eleven electron barriers with those metals, seven of them Cr's, were then 0.77 eV off, or 0.43 without Cr on BN, which was 2.2 eV too low. Three more were stopped unfinished.", "properties": {"electron barrier": {"bar": "missed, with an error in a change of substrate of 0.63 eV, against a bar of 0.40 and 1.31 for predicting no change", "least_change_taken_as_resolved": "0.65 eV"}, "hole barrier": {"bar": "missed, with an error in a change of substrate of 0.80 eV, against a bar of 0.40 and 1.71 for predicting no change", "least_change_taken_as_resolved": "0.8 eV"}}, "failed": {"a barrier's change between two metals on one substrate": "an error of 0.44 eV, against a bar of 0.40 and 0.38 for predicting no change", "work of separation": "an error in a change of 1.04 J/m², against a bar of 0.45 and 0.54 for predicting no change"}}, "known_limit": "Against measurements of liquid metals on crystals with a gap, this method's works of separation did worse than predicting no change. They are those of ideal, clean faces, and can be many times the measured ones, above all on diamond, SiC and nitrides. Our DFT code often warns that a k-mesh, which is shifted off Γ, lacks the crystal's symmetry. For 107 bulk crystals with that warning, the HSE06 gaps were within 0.1 eV of VASP's. Its effect on the slabs is untested.", "warnings": ["Only those faces of MgB₇ that have small cells were tried, so it may have one of lower energy.", "Nothing tests how far the two crystals would react in time, or whether this interface could be grown. Other faces, endings or oxygen contents can give very different values."], "caution": "Some of these results are doubtful; see the notes after them.", "substrate": {"formula": "MgB7", "space_group": "Imma", "lattice_lengths_A": [5.954, 10.416, 8.092], "face": "(010)", "cells_in_the_ending": 1, "outer_planes_before_relaxing": "Mg₂, B₄ at 1.0 Å, B₁₀ at 1.8 Å (the cut goes through a plane of Mg₄, and leaves it partly filled, with Mg₂)", "on_the_relaxed_bare_face": "each element's outermost atom lies at a depth of 0.0 Å for Mg and 1.5 Å for B", "hse06_gap_eV": 2.15, "r2scan_rvv10_gap_without_spin_orbit_coupling_eV": 1.67, "spin_orbit_coupling_included": false, "bare_ionisation_energy_eV": 4.62, "bare_electron_affinity_eV": 2.46}, "film": {"formula": "NbN", "space_group": "Fm-3m", "lattice_lengths_A": [4.404, 4.404, 4.404], "face": "(100)", "cells_in_the_ending": 1, "outer_planes_before_relaxing": "NbN, NbN at 2.2 Å", "on_the_relaxed_bare_face": "each element's outermost atom lies at a depth of 0.0 Å for N and 0.4 Å for Nb", "note": "The lattice lengths are the unstrained crystal's, and the bare levels the strained film's.", "bare_work_function_eV": 3.13}, "fit": "10 cells of NbN(100) on 2 of MgB₇(010), with [011] along [100], in 96.4 Å² and 376 atoms; the film is strained by +3.9% and −4.4% in the plane and +0.4% along its normal", "values": {"electron_barrier_eV": 1.36, "hole_barrier_eV": 0.79, "work_of_separation_J_per_m2": 1.74, "shortest_distance_across_A": 1.98, "interface_dipole_eV": -0.69}, "standard_errors": {}, "definitions": {"electron_barrier_eV": "The substrate's conduction edge less the Fermi level.", "hole_barrier_eV": "The Fermi level less the substrate's valence edge.", "work_of_separation_J_per_m2": "The energy to part the interface into two relaxed slabs, with the film still strained.", "shortest_distance_across_A": "The shortest distance between an atom of the substrate and one of the film.", "interface_dipole_eV": "How far joining raises the film's levels against the substrate's, from where a common vacuum level puts them."}, "search": ["the learned potential PET-MAD, with D3's dispersion, relaxed 32 placings, and has a work of separation of 1.67 J/m² for this one", "MgB₇ ends, before relaxing and in one cell of its face, in Mg₂, B₄ at 1.0 Å, B₁₀ at 1.8 Å (the cut goes through a plane of Mg₄, and leaves it partly filled, with Mg₂)", "NbN ends, before relaxing and in one cell of its face, in NbN, NbN at 2.2 Å"], "other_endings": [], "bonding": "shortest distance across 1.98 Å (N–Mg, the film's atom first); contacts within 1.17 times their covalent radii and 0.7 Å of both atoms' shortest: N–Mg 3.1 per nm² at 1.98–2.42 Å, Nb–B 3.1 per nm² at 2.50–2.61 Å, Nb–Mg 4.2 per nm² at 2.69–3.17 Å", "structure": {"cell_A": [[5.954, 0.0, 0.0], [0.0, 16.185, 0.0], [0.0, 0.0, 48.0]], "symbols": "Mg Mg B B B B B B B B B B B B B B B B B B B B B B B B B B B B Mg Mg Mg Mg B B B B B B B B B B B B B B B B B B B B B B B B B B B B Mg Mg Mg Mg B B B B B B B B B B B B B B B B B B B B B B B B B B B B Mg Mg Mg Mg B B B B B B B B B B B B B B B B B B B B B B B B B B B B Mg Mg Mg Mg B B B B B B B B B B B B B B B B B B B B B B B B B B B B Mg Mg Mg Mg B B B B B B B B B B B B B B B B B B B B B B B B B B B B Mg Mg Mg Mg B B B B B B B B B B B B B B B B B B B B B B B B B B B B Mg Mg Mg Mg B B B B B B B B B B B B B B B B B B B B B B B B B B B B Mg Mg Nb N Nb N Nb N Nb N Nb N Nb N Nb N Nb N Nb N Nb N Nb N Nb N Nb N Nb N Nb N Nb N Nb N Nb N Nb N Nb N Nb N Nb N Nb N Nb N Nb N Nb N Nb N Nb N Nb N Nb N Nb N Nb N Nb N Nb N Nb N Nb N Nb N Nb N Nb N Nb N Nb N Nb N Nb N Nb N Nb N Nb N Nb N Nb N Nb N Nb N Nb N Nb N Nb N Nb N Nb N Nb N Nb N Nb N Nb N Nb N", "substrate_atoms": 256, "positions_from_the_learned_potential_A": [[4.5, 1.99, 7.14], [5.93, 5.22, 7.62], [3.0, 4.26, 8.13], [5.94, 7.85, 8.06], [2.96, 0.98, 8.52], [0.03, 3.06, 8.37], [2.97, 2.67, 8.82], [0.03, 1.39, 8.82], [4.45, 3.7, 8.94], [1.46, 0.35, 8.91], [1.52, 3.7, 8.91], [4.5, 0.35, 8.91], [3.91, 5.39, 9.12], [0.95, 6.78, 9.13], [2.05, 5.39, 9.11], [5.01, 6.77, 9.14], [2.05, 2.72, 10.41], [5.03, 1.33, 10.41], [3.91, 2.72, 10.43], [0.93, 1.33, 10.4], [1.52, 4.41, 10.58], [4.48, 7.73, 10.58], [4.45, 4.41, 10.59], [1.47, 7.73, 10.58], [2.98, 5.47, 10.63], [0.0, 6.68, 10.64], [2.98, 7.17, 11.27], [0.0, 4.97, 11.26], [2.98, 3.84, 11.48], [0.0, 0.2, 11.48], [1.49, 6.07, 12.34], [4.47, 6.07, 12.34], [2.98, 1.1, 12.34], [0.0, 2.95, 12.34], [0.0, 0.2, 13.22], [2.98, 3.85, 13.22], [0.0, 4.98, 13.47], [2.98, 7.16, 13.47], [0.0, 6.67, 14.09], [2.98, 5.47, 14.09], [1.47, 7.73, 14.13], [4.45, 4.41, 14.13], [4.48, 7.73, 14.13], [1.51, 4.41, 14.13], [0.93, 1.32, 14.28], [3.9, 2.72, 14.28], [5.03, 1.32, 14.28], [2.05, 2.72, 14.28], [5.03, 6.77, 15.62], [2.05, 5.37, 15.62], [0.93, 6.77, 15.62], [3.9, 5.37, 15.62], [4.48, 0.36, 15.76], [1.51, 3.68, 15.76], [1.47, 0.36, 15.76], [4.45, 3.68, 15.76], [0.0, 1.43, 15.81], [2.98, 2.62, 15.81], [0.0, 3.11, 16.43], [2.98, 0.93, 16.43], [0.0, 7.89, 16.68], [2.98, 4.24, 16.68], [4.47, 2.02, 17.55], [1.49, 2.02, 17.55], [0.0, 5.14, 17.55], [2.98, 7.0, 17.55], [2.98, 4.24, 18.42], [0.0, 7.89, 18.42], [2.98, 0.93, 18.68], [0.0, 3.11, 18.68], [2.98, 2.62, 19.3], [0.0, 1.43, 19.3], [4.45, 3.68, 19.34], [1.47, 0.36, 19.34], [1.51, 3.68, 19.34], [4.48, 0.36, 19.34], [3.9, 5.37, 19.49], [0.93, 6.77, 19.49], [2.05, 5.37, 19.49], [5.03, 6.77, 19.49], [2.05, 2.72, 20.82], [5.03, 1.32, 20.82], [3.9, 2.72, 20.82], [0.93, 1.32, 20.82], [1.51, 4.41, 20.97], [4.48, 7.73, 20.97], [4.45, 4.41, 20.97], [1.47, 7.73, 20.97], [2.98, 5.47, 21.02], [0.0, 6.67, 21.02], [2.98, 7.16, 21.63], [0.0, 4.98, 21.63], [2.98, 3.85, 21.89], [0.0, 0.2, 21.89], [1.49, 6.07, 22.76], [4.47, 6.07, 22.76], [2.98, 1.1, 22.76], [0.0, 2.95, 22.76], [0.0, 0.19, 23.63], [2.98, 3.85, 23.58], [5.95, 4.97, 23.79], [2.98, 7.17, 23.82], [5.95, 6.65, 24.46], [2.98, 5.47, 24.42], [1.47, 7.72, 24.5], [4.45, 4.41, 24.48], [4.49, 7.72, 24.52], [1.5, 4.41, 24.47], [0.94, 1.32, 24.66], [3.9, 2.72, 24.64], [5.02, 1.32, 24.66], [2.05, 2.72, 24.63], [5.04, 6.72, 25.97], [2.04, 5.35, 25.9], [0.92, 6.72, 25.96], [3.92, 5.34, 25.91], [4.5, 0.42, 26.18], [1.52, 3.73, 26.07], [1.46, 0.41, 26.17], [4.42, 3.7, 26.1], [5.93, 1.43, 26.22], [3.01, 2.67, 26.18], [5.92, 3.12, 26.45], [3.03, 1.09, 26.83], [0.02, 7.82, 27.1], [2.97, 4.27, 27.05], [1.51, 2.3, 27.77], [2.95, 6.75, 27.4], [4.5, 10.08, 7.14], [5.93, 13.31, 7.62], [3.0, 12.35, 8.13], [5.94, 15.95, 8.06], [2.96, 9.08, 8.52], [0.03, 11.16, 8.37], [2.97, 10.76, 8.82], [0.03, 9.48, 8.82], [4.45, 11.79, 8.94], [1.46, 8.45, 8.91], [1.52, 11.79, 8.91], [4.5, 8.44, 8.91], [3.91, 13.48, 9.12], [0.95, 14.87, 9.13], [2.05, 13.48, 9.11], [5.01, 14.87, 9.14], [2.05, 10.81, 10.41], [5.03, 9.42, 10.41], [3.91, 10.81, 10.43], [0.93, 9.42, 10.4], [1.52, 12.5, 10.58], [4.48, 15.83, 10.58], [4.45, 12.5, 10.59], [1.47, 15.82, 10.58], [2.98, 13.56, 10.63], [0.0, 14.77, 10.64], [2.98, 15.26, 11.27], [0.0, 13.06, 11.26], [2.98, 11.93, 11.48], [0.0, 8.3, 11.48], [1.49, 14.16, 12.34], [4.47, 14.16, 12.34], [2.98, 9.19, 12.34], [0.0, 11.04, 12.34], [0.0, 8.29, 13.22], [2.98, 11.94, 13.22], [0.0, 13.07, 13.47], [2.98, 15.25, 13.47], [0.0, 14.76, 14.09], [2.98, 13.57, 14.09], [1.47, 15.82, 14.13], [4.45, 12.5, 14.13], [4.48, 15.82, 14.13], [1.51, 12.5, 14.13], [0.93, 9.41, 14.28], [3.9, 10.82, 14.28], [5.03, 9.41, 14.28], [2.05, 10.82, 14.28], [5.03, 14.86, 15.62], [2.05, 13.46, 15.62], [0.93, 14.86, 15.62], [3.9, 13.46, 15.62], [4.48, 8.45, 15.76], [1.51, 11.78, 15.76], [1.47, 8.45, 15.76], [4.45, 11.78, 15.76], [0.0, 9.52, 15.81], [2.98, 10.71, 15.81], [0.0, 11.21, 16.43], [2.98, 9.03, 16.43], [0.0, 15.99, 16.68], [2.98, 12.34, 16.68], [4.47, 10.12, 17.55], [1.49, 10.12, 17.55], [0.0, 13.24, 17.55], [2.98, 15.09, 17.55], [2.98, 12.34, 18.42], [0.0, 15.99, 18.42], [2.98, 9.03, 18.68], [0.0, 11.21, 18.68], [2.98, 10.71, 19.3], [0.0, 9.52, 19.3], [4.45, 11.78, 19.34], [1.47, 8.45, 19.34], [1.51, 11.78, 19.34], [4.48, 8.45, 19.34], [3.9, 13.46, 19.49], [0.93, 14.86, 19.49], [2.05, 13.46, 19.49], [5.03, 14.86, 19.49], [2.05, 10.82, 20.82], [5.03, 9.41, 20.82], [3.9, 10.82, 20.82], [0.93, 9.41, 20.82], [1.51, 12.5, 20.97], [4.48, 15.82, 20.97], [4.45, 12.5, 20.97], [1.47, 15.82, 20.97], [2.98, 13.57, 21.02], [0.0, 14.76, 21.02], [2.98, 15.25, 21.63], [0.0, 13.07, 21.63], [2.98, 11.94, 21.89], [0.0, 8.29, 21.89], [1.49, 14.16, 22.76], [4.47, 14.16, 22.76], [2.98, 9.19, 22.76], [0.0, 11.04, 22.76], [5.95, 8.29, 23.61], [2.97, 11.93, 23.66], [5.95, 13.06, 23.89], [2.98, 15.25, 23.88], [0.0, 14.76, 24.53], [2.98, 13.56, 24.52], [1.47, 15.82, 24.55], [4.44, 12.5, 24.58], [4.49, 15.82, 24.55], [1.5, 12.5, 24.58], [0.93, 9.4, 24.69], [3.9, 10.81, 24.75], [5.02, 9.4, 24.7], [2.05, 10.81, 24.75], [5.04, 14.89, 26.05], [2.03, 13.45, 26.05], [0.92, 14.89, 26.06], [3.93, 13.45, 26.04], [4.52, 8.39, 26.17], [1.53, 11.77, 26.25], [1.46, 8.38, 26.12], [4.44, 11.77, 26.23], [5.92, 9.42, 26.23], [3.0, 10.71, 26.34], [5.93, 11.12, 26.59], [3.04, 8.98, 26.71], [0.01, 16.11, 27.11], [2.99, 12.34, 27.16], [1.39, 9.79, 27.85], [3.0, 15.21, 27.39], [4.46, 5.77, 40.59], [2.97, 7.39, 40.86], [2.97, 7.39, 38.66], [4.46, 5.77, 38.47], [4.45, 5.77, 36.31], [2.97, 7.39, 36.31], [2.87, 7.66, 34.16], [4.47, 6.13, 34.02], [4.52, 6.0, 31.68], [2.96, 7.46, 31.96], [3.04, 7.89, 29.82], [4.43, 6.09, 29.42], [4.46, 2.53, 40.59], [2.97, 4.15, 40.86], [2.97, 4.15, 38.66], [4.46, 2.54, 38.47], [4.45, 2.53, 36.31], [2.97, 4.15, 36.31], [3.05, 4.47, 34.19], [4.44, 2.77, 34.03], [4.36, 2.77, 31.7], [2.97, 4.47, 31.92], [3.04, 4.42, 29.61], [4.5, 2.71, 29.55], [4.46, 15.48, 40.59], [2.97, 0.92, 40.86], [2.97, 0.92, 38.66], [4.46, 15.48, 38.47], [4.45, 15.48, 36.31], [2.97, 0.91, 36.31], [2.9, 1.23, 34.2], [4.46, 15.8, 34.05], [4.52, 15.78, 31.76], [2.96, 1.1, 31.97], [3.07, 1.07, 29.72], [4.38, 15.55, 29.53], [4.46, 12.24, 40.59], [2.97, 13.86, 40.86], [2.97, 13.87, 38.66], [4.46, 12.25, 38.47], [4.45, 12.24, 36.31], [2.97, 13.86, 36.31], [2.9, 14.2, 34.21], [4.45, 12.65, 34.1], [4.49, 12.45, 31.88], [2.96, 14.14, 32.0], [2.92, 13.9, 29.88], [4.52, 12.58, 29.66], [4.46, 9.01, 40.59], [2.97, 10.63, 40.86], [2.97, 10.63, 38.66], [4.46, 9.01, 38.47], [4.45, 9.01, 36.31], [2.97, 10.63, 36.31], [3.07, 10.94, 34.2], [4.46, 9.21, 34.09], [4.35, 9.2, 31.84], [2.93, 10.88, 31.99], [3.05, 11.05, 29.84], [4.48, 9.37, 29.66], [1.48, 5.77, 40.59], [5.95, 7.39, 40.86], [5.94, 7.39, 38.66], [1.48, 5.77, 38.47], [1.48, 5.77, 36.31], [5.94, 7.39, 36.31], [0.09, 7.67, 34.16], [1.46, 5.97, 34.02], [1.38, 5.99, 31.7], [5.93, 7.67, 31.92], [5.93, 7.56, 29.62], [1.49, 6.04, 29.51], [1.48, 2.53, 40.59], [5.95, 4.15, 40.86], [5.94, 4.15, 38.66], [1.48, 2.54, 38.47], [1.48, 2.53, 36.31], [5.94, 4.15, 36.31], [5.85, 4.43, 34.19], [1.49, 2.91, 34.07], [1.59, 2.77, 31.78], [5.94, 4.3, 31.9], [5.86, 4.43, 29.74], [1.47, 2.75, 29.7], [1.48, 15.48, 40.59], [5.95, 0.92, 40.86], [5.94, 0.92, 38.66], [1.48, 15.48, 38.47], [1.48, 15.48, 36.31], [5.94, 0.91, 36.31], [0.05, 1.26, 34.19], [1.46, 15.82, 34.04], [1.4, 15.75, 31.78], [0.01, 1.26, 31.93], [5.87, 0.93, 29.69], [1.56, 15.63, 29.6], [1.48, 12.24, 40.59], [5.95, 13.86, 40.86], [5.94, 13.87, 38.66], [1.48, 12.25, 38.47], [1.48, 12.24, 36.31], [5.94, 13.86, 36.31], [0.06, 14.19, 34.21], [1.48, 12.49, 34.1], [1.4, 12.48, 31.89], [5.92, 14.11, 31.98], [0.02, 14.16, 29.8], [1.4, 12.48, 29.7], [1.48, 9.01, 40.59], [5.95, 10.63, 40.86], [5.94, 10.63, 38.66], [1.48, 9.01, 38.47], [1.48, 9.01, 36.31], [5.94, 10.63, 36.31], [5.84, 10.94, 34.21], [1.48, 9.41, 34.15], [1.56, 9.15, 31.96], [5.94, 10.74, 32.01], [5.83, 11.0, 29.91], [1.48, 9.37, 29.82]], "relaxed_positions_A": [[4.5, 1.99, 7.14], [5.93, 5.22, 7.62], [3.0, 4.26, 8.13], [5.94, 7.85, 8.06], [2.96, 0.98, 8.52], [0.03, 3.06, 8.37], [2.97, 2.67, 8.82], [0.03, 1.39, 8.82], [4.45, 3.7, 8.94], [1.46, 0.35, 8.91], [1.52, 3.7, 8.91], [4.5, 0.35, 8.91], [3.91, 5.39, 9.12], [0.95, 6.78, 9.13], [2.05, 5.39, 9.11], [5.01, 6.77, 9.14], [2.05, 2.72, 10.41], [5.03, 1.33, 10.41], [3.91, 2.72, 10.43], [0.93, 1.33, 10.4], [1.52, 4.41, 10.58], [4.48, 7.73, 10.58], [4.45, 4.41, 10.59], [1.47, 7.73, 10.58], [2.98, 5.47, 10.63], [0.0, 6.68, 10.64], [2.98, 7.17, 11.27], [0.0, 4.97, 11.26], [2.98, 3.84, 11.48], [0.0, 0.2, 11.48], [1.49, 6.07, 12.34], [4.47, 6.07, 12.34], [2.98, 1.1, 12.34], [0.0, 2.95, 12.34], [0.0, 0.2, 13.22], [2.98, 3.85, 13.22], [0.0, 4.98, 13.47], [2.98, 7.16, 13.47], [0.0, 6.67, 14.09], [2.98, 5.47, 14.09], [1.47, 7.73, 14.13], [4.45, 4.41, 14.13], [4.48, 7.73, 14.13], [1.51, 4.41, 14.13], [0.93, 1.32, 14.28], [3.9, 2.72, 14.28], [5.03, 1.32, 14.28], [2.05, 2.72, 14.28], [5.03, 6.77, 15.62], [2.05, 5.37, 15.62], [0.93, 6.77, 15.62], [3.9, 5.37, 15.62], [4.48, 0.36, 15.76], [1.51, 3.68, 15.76], [1.47, 0.36, 15.76], [4.45, 3.68, 15.76], [0.0, 1.43, 15.81], [2.98, 2.62, 15.81], [0.0, 3.11, 16.43], [2.98, 0.93, 16.43], [0.0, 7.89, 16.68], [2.98, 4.24, 16.68], [4.47, 2.02, 17.55], [1.49, 2.02, 17.55], [0.0, 5.14, 17.55], [2.98, 7.0, 17.55], [2.98, 4.24, 18.42], [0.0, 7.89, 18.42], [2.98, 0.93, 18.68], [0.0, 3.11, 18.68], [2.98, 2.62, 19.3], [0.0, 1.43, 19.3], [4.45, 3.68, 19.34], [1.47, 0.36, 19.34], [1.51, 3.68, 19.34], [4.48, 0.36, 19.34], [3.9, 5.37, 19.49], [0.93, 6.77, 19.49], [2.05, 5.37, 19.49], [5.03, 6.77, 19.49], [2.05, 2.72, 20.82], [5.03, 1.32, 20.82], [3.9, 2.72, 20.82], [0.93, 1.32, 20.82], [1.51, 4.41, 20.97], [4.48, 7.73, 20.97], [4.45, 4.41, 20.97], [1.47, 7.73, 20.97], [2.98, 5.47, 21.02], [0.0, 6.67, 21.02], [2.98, 7.16, 21.63], [0.0, 4.98, 21.63], [2.98, 3.85, 21.89], [0.0, 0.2, 21.89], [1.49, 6.07, 22.76], [4.47, 6.07, 22.76], [2.98, 1.1, 22.76], [0.0, 2.95, 22.76], [0.0, 0.21, 23.64], [2.97, 3.83, 23.61], [5.95, 4.97, 23.84], [2.98, 7.17, 23.85], [5.95, 6.68, 24.47], [2.98, 5.46, 24.44], [1.47, 7.73, 24.52], [4.45, 4.41, 24.5], [4.49, 7.73, 24.54], [1.51, 4.41, 24.5], [0.94, 1.33, 24.69], [3.91, 2.73, 24.68], [5.03, 1.33, 24.7], [2.06, 2.72, 24.69], [5.03, 6.73, 25.98], [2.05, 5.36, 25.92], [0.93, 6.73, 25.97], [3.93, 5.35, 25.92], [4.5, 0.41, 26.2], [1.55, 3.73, 26.14], [1.48, 0.4, 26.18], [4.43, 3.7, 26.15], [5.94, 1.42, 26.25], [3.03, 2.65, 26.23], [5.93, 3.1, 26.49], [3.03, 1.04, 26.85], [0.01, 7.79, 27.11], [2.99, 4.27, 27.07], [1.51, 2.2, 27.8], [2.99, 6.77, 27.4], [4.5, 10.08, 7.14], [5.93, 13.31, 7.62], [3.0, 12.35, 8.13], [5.94, 15.95, 8.06], [2.96, 9.08, 8.52], [0.03, 11.16, 8.37], [2.97, 10.76, 8.82], [0.03, 9.48, 8.82], [4.45, 11.79, 8.94], [1.46, 8.45, 8.91], [1.52, 11.79, 8.91], [4.5, 8.44, 8.91], [3.91, 13.48, 9.12], [0.95, 14.87, 9.13], [2.05, 13.48, 9.11], [5.01, 14.87, 9.14], [2.05, 10.81, 10.41], [5.03, 9.42, 10.41], [3.91, 10.81, 10.43], [0.93, 9.42, 10.4], [1.52, 12.5, 10.58], [4.48, 15.83, 10.58], [4.45, 12.5, 10.59], [1.47, 15.82, 10.58], [2.98, 13.56, 10.63], [0.0, 14.77, 10.64], [2.98, 15.26, 11.27], [0.0, 13.06, 11.26], [2.98, 11.93, 11.48], [0.0, 8.3, 11.48], [1.49, 14.16, 12.34], [4.47, 14.16, 12.34], [2.98, 9.19, 12.34], [0.0, 11.04, 12.34], [0.0, 8.29, 13.22], [2.98, 11.94, 13.22], [0.0, 13.07, 13.47], [2.98, 15.25, 13.47], [0.0, 14.76, 14.09], [2.98, 13.57, 14.09], [1.47, 15.82, 14.13], [4.45, 12.5, 14.13], [4.48, 15.82, 14.13], [1.51, 12.5, 14.13], [0.93, 9.41, 14.28], [3.9, 10.82, 14.28], [5.03, 9.41, 14.28], [2.05, 10.82, 14.28], [5.03, 14.86, 15.62], [2.05, 13.46, 15.62], [0.93, 14.86, 15.62], [3.9, 13.46, 15.62], [4.48, 8.45, 15.76], [1.51, 11.78, 15.76], [1.47, 8.45, 15.76], [4.45, 11.78, 15.76], [0.0, 9.52, 15.81], [2.98, 10.71, 15.81], [0.0, 11.21, 16.43], [2.98, 9.03, 16.43], [0.0, 15.99, 16.68], [2.98, 12.34, 16.68], [4.47, 10.12, 17.55], [1.49, 10.12, 17.55], [0.0, 13.24, 17.55], [2.98, 15.09, 17.55], [2.98, 12.34, 18.42], [0.0, 15.99, 18.42], [2.98, 9.03, 18.68], [0.0, 11.21, 18.68], [2.98, 10.71, 19.3], [0.0, 9.52, 19.3], [4.45, 11.78, 19.34], [1.47, 8.45, 19.34], [1.51, 11.78, 19.34], [4.48, 8.45, 19.34], [3.9, 13.46, 19.49], [0.93, 14.86, 19.49], [2.05, 13.46, 19.49], [5.03, 14.86, 19.49], [2.05, 10.82, 20.82], [5.03, 9.41, 20.82], [3.9, 10.82, 20.82], [0.93, 9.41, 20.82], [1.51, 12.5, 20.97], [4.48, 15.82, 20.97], [4.45, 12.5, 20.97], [1.47, 15.82, 20.97], [2.98, 13.57, 21.02], [0.0, 14.76, 21.02], [2.98, 15.25, 21.63], [0.0, 13.07, 21.63], [2.98, 11.94, 21.89], [0.0, 8.29, 21.89], [1.49, 14.16, 22.76], [4.47, 14.16, 22.76], [2.98, 9.19, 22.76], [0.0, 11.04, 22.76], [5.95, 8.33, 23.64], [2.97, 11.92, 23.69], [5.95, 13.07, 23.93], [2.98, 15.25, 23.9], [0.0, 14.78, 24.53], [2.98, 13.55, 24.51], [1.47, 15.84, 24.56], [4.44, 12.5, 24.59], [4.49, 15.84, 24.56], [1.5, 12.5, 24.6], [0.93, 9.42, 24.75], [3.9, 10.82, 24.81], [5.01, 9.42, 24.75], [2.04, 10.82, 24.82], [5.03, 14.9, 26.05], [2.03, 13.48, 26.03], [0.93, 14.9, 26.06], [3.94, 13.48, 26.02], [4.49, 8.4, 26.2], [1.53, 11.8, 26.31], [1.47, 8.39, 26.16], [4.44, 11.79, 26.27], [5.9, 9.42, 26.3], [3.01, 10.74, 26.42], [5.94, 11.14, 26.68], [3.03, 8.99, 26.83], [0.01, 16.08, 27.13], [2.99, 12.46, 27.15], [1.36, 9.73, 27.92], [3.0, 15.13, 27.43], [4.46, 5.82, 40.66], [2.97, 7.44, 40.92], [2.96, 7.45, 38.73], [4.45, 5.83, 38.54], [4.45, 5.82, 36.37], [2.96, 7.44, 36.37], [2.84, 7.3, 34.25], [4.46, 5.81, 34.01], [4.51, 5.77, 31.65], [3.01, 7.28, 32.03], [2.98, 7.81, 29.88], [4.37, 6.05, 29.34], [4.46, 2.59, 40.66], [2.97, 4.21, 40.92], [2.96, 4.21, 38.73], [4.45, 2.59, 38.54], [4.45, 2.59, 36.37], [2.96, 4.21, 36.37], [2.98, 4.24, 34.28], [4.48, 2.77, 34.01], [4.37, 2.6, 31.71], [2.97, 4.24, 31.89], [3.01, 4.46, 29.57], [4.52, 2.6, 29.6], [4.46, 15.54, 40.66], [2.97, 0.97, 40.92], [2.96, 0.97, 38.73], [4.45, 15.54, 38.54], [4.45, 15.53, 36.37], [2.96, 0.97, 36.37], [3.09, 1.14, 34.28], [4.44, 15.56, 34.1], [4.45, 15.66, 31.76], [2.94, 1.0, 32.0], [3.12, 0.9, 29.75], [4.28, 15.33, 29.47], [4.46, 12.3, 40.66], [2.97, 13.92, 40.92], [2.96, 13.92, 38.73], [4.45, 12.3, 38.54], [4.45, 12.3, 36.37], [2.96, 13.92, 36.37], [2.8, 14.04, 34.21], [4.44, 12.46, 34.17], [4.52, 12.37, 31.97], [2.95, 13.97, 32.01], [2.98, 13.62, 29.84], [4.56, 12.37, 29.65], [4.46, 9.06, 40.66], [2.97, 10.68, 40.92], [2.96, 10.68, 38.73], [4.45, 9.06, 38.54], [4.45, 9.06, 36.37], [2.96, 10.68, 36.37], [3.12, 10.66, 34.21], [4.45, 8.85, 34.2], [4.31, 9.02, 32.03], [2.91, 10.78, 32.02], [3.09, 10.83, 29.93], [4.53, 9.14, 29.82], [1.48, 5.82, 40.66], [5.95, 7.44, 40.92], [5.94, 7.45, 38.73], [1.48, 5.83, 38.54], [1.47, 5.82, 36.37], [5.94, 7.44, 36.37], [0.1, 7.31, 34.23], [1.48, 5.69, 33.95], [1.51, 5.85, 31.65], [5.95, 7.44, 31.95], [5.94, 7.35, 29.6], [1.51, 5.96, 29.38], [1.48, 2.59, 40.66], [5.95, 4.21, 40.92], [5.94, 4.21, 38.73], [1.48, 2.59, 38.54], [1.47, 2.59, 36.37], [5.94, 4.21, 36.37], [5.96, 4.25, 34.28], [1.48, 2.63, 34.09], [1.55, 2.61, 31.74], [5.97, 4.17, 31.85], [5.81, 4.37, 29.68], [1.48, 2.58, 29.74], [1.48, 15.54, 40.66], [5.95, 0.97, 40.92], [5.94, 0.97, 38.73], [1.48, 15.54, 38.54], [1.47, 15.53, 36.37], [5.94, 0.97, 36.37], [-0.15, 1.11, 34.24], [1.47, 15.81, 34.19], [1.52, 15.57, 32.01], [0.0, 1.06, 31.95], [5.81, 0.66, 29.62], [1.52, 15.46, 29.79], [1.48, 12.3, 40.66], [5.95, 13.92, 40.92], [5.94, 13.92, 38.73], [1.48, 12.3, 38.54], [1.47, 12.3, 36.37], [5.94, 13.92, 36.37], [0.12, 14.03, 34.22], [1.47, 12.21, 34.24], [1.33, 12.38, 32.09], [5.9, 14.07, 31.96], [-0.05, 14.05, 29.85], [1.41, 12.28, 29.89], [1.48, 9.06, 40.66], [5.95, 10.68, 40.92], [5.94, 10.68, 38.73], [1.48, 9.06, 38.54], [1.47, 9.06, 36.37], [5.94, 10.68, 36.37], [5.75, 10.66, 34.26], [1.47, 9.1, 34.22], [1.59, 8.99, 32.02], [5.96, 10.58, 32.09], [5.8, 10.8, 30.04], [1.42, 9.19, 29.89]], "largest_force_eV_per_A": 0.06}, "notes_on_the_results": {"warnings": ["The slab of MgB₇ carries a field, by which its levels are put 0.28 eV higher at the interface than in its middle. The values are less sure for that.", "Alone, the slab of MgB₇ has states deep in its gap, as a face that isn't fully reconstructed does. Its bare levels, the dipole and the work may therefore be far from a real surface's, and so may the line-up where the crystals hardly bond.", "Alone, the slab of MgB₇ has rearranged, moving an atom of Mg by 1.7 Å. Its bare levels are that slab's, and the work is measured against it."]}, "run_times": ["structure search with the learned potential PET-MAD and D3 (376 atoms): 815 s on 16 vCPUs (Intel Xeon).", "r²SCAN+rVV10 potentials and edges of a bulk crystal in our DFT code (32 atoms): 11 s on 16 vCPUs (Intel Xeon).", "HSE06 band edges of a bulk crystal in our DFT code (32 atoms): 22 s on 16 vCPUs (Intel Xeon).", "r²SCAN+rVV10 relaxation of a slab in our DFT code, 5 runs (120 to 376 atoms): 515 to 4,128 s each on 16 vCPUs (AMD EPYC).", "r²SCAN+rVV10 single point of a slab in our DFT code (376 atoms): 337 s on 60 vCPUs (AMD EPYC).", "r²SCAN+rVV10 single point of a slab in our DFT code, 2 runs (120 to 256 atoms): 110 to 260 s each on 16 vCPUs (AMD EPYC, Intel Xeon)."]}